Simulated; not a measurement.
{"material": "P6₃/mmc Sr(10-10) on R-3m Cs₂O(0001)", "family": "metals on semiconductors and insulators", "design": {"substrate": "Cs2O", "film": "Sr", "fit": 1}, "method": "One abrupt interface between two stoichiometric slabs in vacuum, at 0 K, with the film strained to the substrate. Indices are on the axes of each space group's standard setting. Each crystal was relaxed beforehand in r²SCAN+rVV10 in VASP. The learned potential PET-MAD ranked its faces and endings, and with D3 chose the arrangement, and but for magnetic metals and some other magnets set the film's thinning and inner displacements and each slab's far face, which DFT holds as they are. r²SCAN+rVV10 in our DFT code (PAW, 480 eV, dipole correction) relaxed up to 6 Å on each side of the interface, and the same atoms of each slab alone, for up to three pairs of endings. The values are those of the pair with the highest work of separation less the cost of its two cuts, which is the potential's less what the bare slabs gain in DFT. Band edges are those of the unstrained bulk crystals in HSE06, plus any spin–orbit shift from r²SCAN in VASP, lined up by the atoms' potentials in each slab's middle, and followed to the interface along any field there.", "check_against_measurements": {"summary": "The barriers were compared with published measurements on 249 pairs, whatever face was measured and with a pair's two barriers related by its measured gap, and were 0.45 eV off for electrons and 0.53 for holes (root mean square), with the largest misses on wide gaps. Their differences between two substrates under one metal beat predicting none, though for electrons only narrowly without the gaps of over 5 eV, but those between two metals on one substrate didn't: they were 0.44 eV off against 0.38, though 70% of those measured at 0.2 eV or more had the right sign. The works were compared with those of 62 pairs, mostly from liquid drops on ceramics or glass and then raised by 28% (the median by which the solid metals' calculated surface energies exceed their liquids' measured surface tensions), and were 0.76 J/m² too high on average, most of all on nitrides, SiC and diamond, and their differences were worse than predicting none (1.04 against 0.54 J/m²). The dipole is unchecked. Where two metals' barriers were calculated to differ by 0.65 eV or more, the measured difference was typically a third of that, so a ranking of metals is the calculation's, and may not hold in real contacts. The 25 electron barriers that were calculated at 0.6 eV or less, with 1.5 eV or more for holes, were 0.5 eV too low on average. About a fifth of the library was added after this comparison: most of its magnets, ordered alloys and semimetals, every crystal of over 24 atoms, and those with Pr, Nd or a noble gas. Eleven electron barriers with those metals, seven of them Cr's, were then 0.77 eV off, or 0.43 without Cr on BN, which was 2.2 eV too low. Three more were stopped unfinished.", "properties": {"electron barrier": {"bar": "missed, with an error in a change of substrate of 0.63 eV, against a bar of 0.40 and 1.31 for predicting no change", "least_change_taken_as_resolved": "0.65 eV"}, "hole barrier": {"bar": "missed, with an error in a change of substrate of 0.80 eV, against a bar of 0.40 and 1.71 for predicting no change", "least_change_taken_as_resolved": "0.8 eV"}}, "failed": {"a barrier's change between two metals on one substrate": "an error of 0.44 eV, against a bar of 0.40 and 0.38 for predicting no change", "work of separation": "an error in a change of 1.04 J/m², against a bar of 0.45 and 0.54 for predicting no change"}}, "known_limit": "Against measurements of liquid metals on crystals with a gap, this method's works of separation did worse than predicting no change. They are those of ideal, clean faces, and can be many times the measured ones, above all on diamond, SiC and nitrides. Our DFT code often warns that a k-mesh, which is shifted off Γ, lacks the crystal's symmetry. For 107 bulk crystals with that warning, the HSE06 gaps were within 0.1 eV of VASP's. Its effect on the slabs is untested.", "warnings": ["Nothing tests how far the two crystals would react in time, or whether this interface could be grown. Other faces, endings or oxygen contents can give very different values."], "caution": "Some of these results are doubtful; see the notes after them.", "substrate": {"formula": "Cs2O", "space_group": "R-3m", "lattice_lengths_A": [4.155, 4.155, 19.272], "face": "(0001)", "cells_in_the_ending": 1, "outer_planes_before_relaxing": "Cs, O at 1.5 Å", "on_the_relaxed_bare_face": "each element's outermost atom lies at a depth of 0.0 Å for Cs and 1.5 Å for O", "hse06_gap_eV": 2.27, "r2scan_rvv10_gap_without_spin_orbit_coupling_eV": 1.58, "spin_orbit_coupling_included": true, "bare_ionisation_energy_eV": 2.24, "bare_electron_affinity_eV": -0.03}, "film": {"formula": "Sr", "space_group": "P6_3/mmc", "lattice_lengths_A": [4.275, 4.275, 7.102], "face": "(10-10)", "cells_in_the_ending": 1, "outer_planes_before_relaxing": "Sr, Sr at 1.2 Å", "note": "The lattice lengths are the unstrained crystal's, and the bare levels the strained film's.", "bare_work_function_eV": 2.63}, "fit": "2 cells of Sr(10-10) on 4 of Cs₂O(0001), with [1-213] along [1-210], in 59.8 Å² and 52 atoms; the film is strained by +1.3% and −2.8% in the plane and +0.8% along its normal", "values": {"electron_barrier_eV": 1.57, "hole_barrier_eV": 0.69, "work_of_separation_J_per_m2": 0.19, "shortest_distance_across_A": 4.54, "interface_dipole_eV": 1.09}, "standard_errors": {}, "definitions": {"electron_barrier_eV": "The substrate's conduction edge less the Fermi level.", "hole_barrier_eV": "The Fermi level less the substrate's valence edge.", "work_of_separation_J_per_m2": "The energy to part the interface into two relaxed slabs, with the film still strained.", "shortest_distance_across_A": "The shortest distance between an atom of the substrate and one of the film.", "interface_dipole_eV": "How far joining raises the film's levels against the substrate's, from where a common vacuum level puts them."}, "search": ["the learned potential PET-MAD, with D3's dispersion, relaxed 32 placings, and has a work of separation of 0.18 J/m² for this one", "Cs₂O ends, before relaxing and in one cell of its face, in Cs, O at 1.5 Å", "Sr ends, before relaxing and in one cell of its face, in Sr, Sr at 1.2 Å"], "other_endings": [], "bonding": "shortest distance across 4.54 Å (Sr–Cs, the film's atom first); contacts within 1.17 times their covalent radii and 0.7 Å of both atoms' shortest: Sr–Cs 10.0 per nm² at 4.54–5.04 Å", "structure": {"cell_A": [[8.309, 0.0, 0.0], [-4.155, 7.196, 0.0], [0.0, 0.0, 46.08]], "symbols": "Cs O Cs Cs O Cs Cs O Cs Cs O Cs Cs O Cs Cs O Cs Cs O Cs Cs O Cs Cs O Cs Cs O Cs Cs O Cs Cs O Cs Sr Sr Sr Sr Sr Sr Sr Sr Sr Sr Sr Sr Sr Sr Sr Sr", "substrate_atoms": 36, "positions_from_the_learned_potential_A": [[2.08, 3.6, 7.01], [-0.0, 2.41, 8.56], [2.08, 1.2, 10.02], [-0.0, 2.4, 13.34], [2.08, 1.2, 14.86], [0.0, 0.0, 16.37], [2.05, 1.22, 19.61], [8.29, 0.01, 21.07], [-0.01, 2.41, 22.67], [4.16, 0.0, 7.01], [-2.08, 6.01, 8.56], [0.01, 4.8, 10.02], [-2.08, 6.0, 13.34], [-0.0, 4.8, 14.86], [-2.08, 3.6, 16.37], [0.0, 4.8, 19.61], [6.22, 3.61, 21.0], [-2.08, 6.0, 22.59], [-2.07, 3.6, 7.01], [4.15, 2.41, 8.56], [6.24, 1.2, 10.02], [4.15, 2.4, 13.34], [6.23, 1.2, 14.86], [4.15, 0.0, 16.37], [6.24, 1.19, 19.61], [4.13, 0.02, 21.01], [4.16, 2.4, 22.59], [0.01, 0.0, 7.01], [2.08, 6.01, 8.56], [4.16, 4.8, 10.02], [2.08, 6.0, 13.34], [4.15, 4.8, 14.86], [2.08, 3.6, 16.37], [4.12, 4.81, 19.61], [2.06, 3.62, 21.07], [2.06, 6.01, 22.67], [2.46, 5.74, 39.07], [4.54, 2.14, 37.79], [1.42, 3.95, 35.43], [3.49, 0.35, 34.06], [2.45, 5.74, 31.67], [4.53, 2.14, 30.36], [1.43, 3.94, 27.92], [3.51, 0.34, 26.79], [0.38, 2.14, 39.07], [-1.69, 5.74, 37.79], [7.65, 0.35, 35.43], [5.57, 3.95, 34.06], [0.38, 2.15, 31.67], [-1.7, 5.73, 30.36], [7.66, 0.34, 27.91], [5.59, 3.93, 26.79]], "relaxed_positions_A": [[2.08, 3.6, 7.01], [-0.0, 2.41, 8.56], [2.08, 1.2, 10.02], [0.0, 2.4, 13.34], [2.08, 1.2, 14.86], [0.0, 0.0, 16.37], [2.06, 1.21, 19.7], [8.31, 0.0, 21.19], [-0.01, 2.4, 22.77], [4.16, 0.0, 7.01], [-2.08, 6.01, 8.56], [0.01, 4.8, 10.02], [-2.08, 6.0, 13.34], [0.0, 4.8, 14.86], [-2.08, 3.6, 16.37], [0.0, 4.8, 19.72], [6.21, 3.61, 21.18], [-2.1, 6.01, 22.7], [-2.07, 3.6, 7.01], [4.15, 2.41, 8.56], [6.24, 1.2, 10.02], [4.15, 2.4, 13.34], [6.23, 1.2, 14.86], [4.15, 0.0, 16.37], [6.23, 1.2, 19.72], [4.13, 0.01, 21.19], [4.14, 2.41, 22.7], [0.01, 0.0, 7.01], [2.08, 6.01, 8.56], [4.16, 4.8, 10.02], [2.08, 6.0, 13.34], [4.15, 4.8, 14.86], [2.08, 3.6, 16.37], [4.14, 4.81, 19.69], [2.08, 3.6, 21.19], [2.07, 6.0, 22.77], [2.47, 5.74, 39.05], [4.54, 2.14, 37.77], [1.43, 3.94, 35.41], [3.5, 0.35, 34.03], [2.46, 5.74, 31.65], [4.54, 2.14, 30.31], [1.42, 3.94, 27.94], [3.5, 0.34, 26.72], [0.39, 2.14, 39.05], [-1.69, 5.74, 37.77], [7.66, 0.34, 35.41], [5.58, 3.94, 34.03], [0.38, 2.14, 31.65], [-1.7, 5.74, 30.31], [7.66, 0.34, 27.94], [5.58, 3.94, 26.72]], "largest_force_eV_per_A": 0.02}, "notes_on_the_results": {"warnings": ["Alone, the slab of Cs₂O has states deep in its gap, as a face that isn't fully reconstructed does. Its bare levels, the dipole and the work may therefore be far from a real surface's, and so may the line-up where the crystals hardly bond."]}, "run_times": ["structure search with the learned potential PET-MAD and D3 (52 atoms): 52 s on 16 vCPUs (AMD EPYC).", "r²SCAN+rVV10 potentials and edges of a bulk crystal in our DFT code (3 atoms): 3 s on 16 vCPUs (AMD EPYC).", "HSE06 band edges of a bulk crystal in our DFT code (3 atoms): 13 s on 16 vCPUs (Intel Xeon).", "r²SCAN+rVV10 relaxation of a slab in our DFT code (52 atoms): 213 s on 16 vCPUs (Intel Xeon).", "r²SCAN+rVV10 single point of a slab in our DFT code (52 atoms): 249 s on 16 vCPUs (Intel Xeon).", "r²SCAN+rVV10 relaxation of a slab in our DFT code, 2 runs (16 to 36 atoms): 34 to 178 s each on 16 vCPUs (Intel Xeon).", "r²SCAN+rVV10 single point of a slab in our DFT code, 2 runs (16 to 36 atoms): 79 to 246 s each on 16 vCPUs (Intel Xeon)."]}